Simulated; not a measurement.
{"series": "Diffusion of Y along grain boundaries of Ru (hcp)", "what_changes": "the boundary", "about": "These values are gathered from the members' own records, and the series may have further members that aren't given here. A pair of members is compared in the methods that have both. The methods disagree on it if two put it in opposite orders, each by more than any stated margin, and it's otherwise too close to tell if one is within that margin. Signs are counted likewise. A percentage is null where the mean size is within the margin. Agreement between methods doesn't show that they're right.", "quantities": [{"quantity": "activation energy in the easiest direction, in eV", "methods_and_checks": ["r²SCAN forms and saddles in the DFT code, from a learned potential's search, with the other methods as single points on those structures, scaled to their own lattices. They're at 0 K, with one defect in a small periodic cell. Each activation energy counts from the lowest state in its own cell, so a boundary that binds the mover can have a higher one than the crystal and still carry more. H, B, C, N and O were made to travel only as interstitials. This sort missed its lab check, of activation energies in metals. Differences between guests in one metal were off by 0.41 eV, or 148% of their measured size. Differences between metals' self-diffusion were off by 0.50 eV, or 54% of their measured size. Most guests' measurements are of the triple product, which includes segregation, and were compared with the route's top over the guest in the perfect crystal. The median of three of our higher-energy boundaries stood for a polycrystal. Each was taken in its easiest direction, though a real polycrystal needs the harder ones too."], "members": [{"member": "(10-11)[1-210] symmetric tilt boundary", "r²SCAN": 3.48, "PBEsol": 3.71, "RPBE": 3.26}, {"member": "(11-22)[1-100] symmetric tilt boundary", "r²SCAN": 3.57, "PBEsol": 3.76, "RPBE": 3.33}, {"member": "(10-12)[1-210] symmetric tilt boundary", "r²SCAN": 3.49, "PBEsol": 3.71, "RPBE": 3.27}, {"member": "(11-21)[1-100] symmetric tilt boundary", "r²SCAN": 3.12, "PBEsol": 3.32, "RPBE": 2.92}, {"member": "Σ7 (21-30)[0001] symmetric tilt boundary", "r²SCAN": 4.07, "PBEsol": 4.3, "RPBE": 3.85}], "agreement": {"margin": 0.05, "all methods": {"on_each_member's_sign": {"agree": 5, "disagree": 0}, "on_each_pair's_order": {"agree": 7, "disagree": 0, "too_close_to_tell": 3}}, "PBEsol against r²SCAN": {"on_each_member's_sign": {"agree": 5, "disagree": 0}, "on_each_pair's_order": {"agree": 7, "disagree": 0, "too_close_to_tell": 3}, "mean_difference": 0.214, "mean_absolute_difference_as_percent_of_the_mean_size": 6.0, "mean_absolute_difference_in_changes_between_members_as_percent_of_their_mean_size": 5.5}, "RPBE against r²SCAN": {"on_each_member's_sign": {"agree": 5, "disagree": 0}, "on_each_pair's_order": {"agree": 9, "disagree": 0, "too_close_to_tell": 1}, "mean_difference": -0.22, "mean_absolute_difference_as_percent_of_the_mean_size": 6.2, "mean_absolute_difference_in_changes_between_members_as_percent_of_their_mean_size": 4.0}}}, {"quantity": "segregation energy of the lowest state, in eV (negative where it's bound)", "methods_and_checks": ["r²SCAN forms and saddles in the DFT code, from a learned potential's search, with the other methods as single points on those structures, scaled to their own lattices. They're at 0 K, with one defect in a small periodic cell. Each activation energy counts from the lowest state in its own cell, so a boundary that binds the mover can have a higher one than the crystal and still carry more. H, B, C, N and O were made to travel only as interstitials. This sort missed its lab check, of activation energies in metals. Differences between guests in one metal were off by 0.41 eV, or 148% of their measured size. Differences between metals' self-diffusion were off by 0.50 eV, or 54% of their measured size. Most guests' measurements are of the triple product, which includes segregation, and were compared with the route's top over the guest in the perfect crystal. The median of three of our higher-energy boundaries stood for a polycrystal. Each was taken in its easiest direction, though a real polycrystal needs the harder ones too."], "members": [{"member": "(10-11)[1-210] symmetric tilt boundary", "r²SCAN": -0.77, "PBEsol": -0.79, "RPBE": -0.73}, {"member": "(11-22)[1-100] symmetric tilt boundary", "r²SCAN": -0.83, "PBEsol": -0.85, "RPBE": -0.79}, {"member": "(10-12)[1-210] symmetric tilt boundary", "r²SCAN": -1.51, "PBEsol": -1.52, "RPBE": -1.42}, {"member": "(11-21)[1-100] symmetric tilt boundary", "r²SCAN": -0.76, "PBEsol": -0.78, "RPBE": -0.71}, {"member": "Σ7 (21-30)[0001] symmetric tilt boundary", "r²SCAN": -3.28, "PBEsol": -3.31, "RPBE": -3.1}], "agreement": {"margin": 0.05, "all methods": {"on_each_member's_sign": {"agree": 5, "disagree": 0}, "on_each_pair's_order": {"agree": 9, "disagree": 0, "too_close_to_tell": 1}}, "PBEsol against r²SCAN": {"on_each_member's_sign": {"agree": 5, "disagree": 0}, "on_each_pair's_order": {"agree": 9, "disagree": 0, "too_close_to_tell": 1}, "mean_difference": -0.02, "mean_absolute_difference_as_percent_of_the_mean_size": 1.4, "mean_absolute_difference_in_changes_between_members_as_percent_of_their_mean_size": 0.7}, "RPBE against r²SCAN": {"on_each_member's_sign": {"agree": 5, "disagree": 0}, "on_each_pair's_order": {"agree": 9, "disagree": 0, "too_close_to_tell": 1}, "mean_difference": 0.08, "mean_absolute_difference_as_percent_of_the_mean_size": 5.6, "mean_absolute_difference_in_changes_between_members_as_percent_of_their_mean_size": 5.7}}}, {"quantity": "activation energy in the easiest direction less the perfect crystal's, in eV", "methods_and_checks": ["r²SCAN forms and saddles in the DFT code, from a learned potential's search, with the other methods as single points on those structures, scaled to their own lattices. They're at 0 K, with one defect in a small periodic cell. Each activation energy counts from the lowest state in its own cell, so a boundary that binds the mover can have a higher one than the crystal and still carry more. H, B, C, N and O were made to travel only as interstitials. This sort missed its lab check, of activation energies in metals. Differences between guests in one metal were off by 0.41 eV, or 148% of their measured size. Differences between metals' self-diffusion were off by 0.50 eV, or 54% of their measured size. Most guests' measurements are of the triple product, which includes segregation, and were compared with the route's top over the guest in the perfect crystal. The median of three of our higher-energy boundaries stood for a polycrystal. Each was taken in its easiest direction, though a real polycrystal needs the harder ones too."], "members": [{"member": "(10-11)[1-210] symmetric tilt boundary", "r²SCAN": -0.84, "PBEsol": -0.89, "RPBE": -0.76}, {"member": "(11-22)[1-100] symmetric tilt boundary", "r²SCAN": -0.75, "PBEsol": -0.84, "RPBE": -0.68}, {"member": "(10-12)[1-210] symmetric tilt boundary", "r²SCAN": -0.83, "PBEsol": -0.89, "RPBE": -0.75}, {"member": "(11-21)[1-100] symmetric tilt boundary", "r²SCAN": -1.2, "PBEsol": -1.27, "RPBE": -1.1}, {"member": "Σ7 (21-30)[0001] symmetric tilt boundary", "r²SCAN": -0.25, "PBEsol": -0.3, "RPBE": -0.17}], "agreement": {"margin": 0.05, "all methods": {"on_each_member's_sign": {"agree": 5, "disagree": 0}, "on_each_pair's_order": {"agree": 7, "disagree": 0, "too_close_to_tell": 3}}, "PBEsol against r²SCAN": {"on_each_member's_sign": {"agree": 5, "disagree": 0}, "on_each_pair's_order": {"agree": 7, "disagree": 0, "too_close_to_tell": 3}, "mean_difference": -0.064, "mean_absolute_difference_as_percent_of_the_mean_size": 8.3, "mean_absolute_difference_in_changes_between_members_as_percent_of_their_mean_size": 5.0}, "RPBE against r²SCAN": {"on_each_member's_sign": {"agree": 5, "disagree": 0}, "on_each_pair's_order": {"agree": 9, "disagree": 0, "too_close_to_tell": 1}, "mean_difference": 0.082, "mean_absolute_difference_as_percent_of_the_mean_size": 10.6, "mean_absolute_difference_in_changes_between_members_as_percent_of_their_mean_size": 3.0}}}, {"quantity": "activation energy of that mover's dilute flux in the easiest direction less the perfect crystal's, in eV (with the segregation energy counted)", "methods_and_checks": ["r²SCAN forms and saddles in the DFT code, from a learned potential's search, with the other methods as single points on those structures, scaled to their own lattices. They're at 0 K, with one defect in a small periodic cell. Each activation energy counts from the lowest state in its own cell, so a boundary that binds the mover can have a higher one than the crystal and still carry more. H, B, C, N and O were made to travel only as interstitials. This sort missed its lab check, of activation energies in metals. Differences between guests in one metal were off by 0.41 eV, or 148% of their measured size. Differences between metals' self-diffusion were off by 0.50 eV, or 54% of their measured size. Most guests' measurements are of the triple product, which includes segregation, and were compared with the route's top over the guest in the perfect crystal. The median of three of our higher-energy boundaries stood for a polycrystal. Each was taken in its easiest direction, though a real polycrystal needs the harder ones too."], "members": [{"member": "(10-11)[1-210] symmetric tilt boundary", "r²SCAN": -1.61, "PBEsol": -1.68, "RPBE": -1.49}, {"member": "(11-22)[1-100] symmetric tilt boundary", "r²SCAN": -1.58, "PBEsol": -1.69, "RPBE": -1.47}, {"member": "(10-12)[1-210] symmetric tilt boundary", "r²SCAN": -2.34, "PBEsol": -2.41, "RPBE": -2.18}, {"member": "(11-21)[1-100] symmetric tilt boundary", "r²SCAN": -1.96, "PBEsol": -2.05, "RPBE": -1.81}, {"member": "Σ7 (21-30)[0001] symmetric tilt boundary", "r²SCAN": -3.54, "PBEsol": -3.6, "RPBE": -3.26}], "agreement": {"margin": 0.05, "all methods": {"on_each_member's_sign": {"agree": 5, "disagree": 0}, "on_each_pair's_order": {"agree": 9, "disagree": 0, "too_close_to_tell": 1}}, "PBEsol against r²SCAN": {"on_each_member's_sign": {"agree": 5, "disagree": 0}, "on_each_pair's_order": {"agree": 9, "disagree": 0, "too_close_to_tell": 1}, "mean_difference": -0.08, "mean_absolute_difference_as_percent_of_the_mean_size": 3.6, "mean_absolute_difference_in_changes_between_members_as_percent_of_their_mean_size": 2.6}, "RPBE against r²SCAN": {"on_each_member's_sign": {"agree": 5, "disagree": 0}, "on_each_pair's_order": {"agree": 9, "disagree": 0, "too_close_to_tell": 1}, "mean_difference": 0.164, "mean_absolute_difference_as_percent_of_the_mean_size": 7.4, "mean_absolute_difference_in_changes_between_members_as_percent_of_their_mean_size": 8.2}}}]}